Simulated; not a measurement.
{"series": "On the (111) face of a bixbyite oxide, ZrCl₄ converts the oxide: a metal atom leaves with Cl ligands, and the rest of the reagent stays", "what_changes": "the compound", "about": "These values are gathered from the members' own records, and the series may have further members that aren't given here. A pair of members is compared in the methods that have both. The methods disagree on it if two put it in opposite orders, each by more than any stated margin, and it's otherwise too close to tell if one is within that margin. Signs are counted likewise. A percentage is null where the mean size is within the margin. Agreement between methods doesn't show that they're right.", "quantities": [{"quantity": "the energy of the conversion, in eV", "methods_and_checks": ["A model of a step in thermal atomic layer etching. Materials and reagents are varied systematically, so this pair needn't be a known or workable etch. Each value is the energy of its equation's right side less the left, so a large positive one is a very unfavourable step. What isn't in square brackets is a gas. Each gas is the one written molecule, though some would condense or form dimers, as those of Al and Ga do strongly. A conversion counts from the free reagent and the bare surface, so it includes the binding of all that stays. The merely adsorbed reagent may lie far lower, so a negative value doesn't show that the oxide is etched. Plane-wave PAW DFT, with no zero-point terms. Learned potentials proposed the structures, r²SCAN+rVV10 converged them, and any other method is a single point on those. RPBE has no dispersion term, so can put a state that dispersion binds, as it does a large adsorbed molecule, far too high. This sort of step hasn't been checked against measurements on surfaces. With two or more ligands on the atom, one search alone can miss a far lower form. "], "members": [{"member": "In₂O₃", "note": "[surface] + ZrCl₄ → [converted surface, 1 Cl] + InCl₃.", "r²SCAN+rVV10": -2.03, "HSE06-D3(BJ)": -2.31, "rev-vdW-DF2": -1.92, "RPBE": -1.64, "ωB97M-V": -2.39}, {"member": "Y₂O₃", "note": "[surface] + ZrCl₄ → [converted surface, 1 Cl] + YCl₃.", "r²SCAN+rVV10": -1.93, "HSE06-D3(BJ)": -2.02, "rev-vdW-DF2": -1.68, "RPBE": -1.56, "ωB97M-V": -2.2}], "agreement": {"margin": 0.03, "all methods but RPBE": {"on_each_member's_sign": {"agree": 2, "disagree": 0}, "on_each_pair's_order": {"agree": 1, "disagree": 0}}, "all methods": {"on_each_member's_sign": {"agree": 2, "disagree": 0}, "on_each_pair's_order": {"agree": 1, "disagree": 0}}, "HSE06-D3(BJ) against r²SCAN+rVV10": {"on_each_member's_sign": {"agree": 2, "disagree": 0}, "on_each_pair's_order": {"agree": 1, "disagree": 0}, "mean_difference": -0.185, "mean_absolute_difference_as_percent_of_the_mean_size": 9.3, "mean_absolute_difference_in_changes_between_members_as_percent_of_their_mean_size": 190.0}, "rev-vdW-DF2 against r²SCAN+rVV10": {"on_each_member's_sign": {"agree": 2, "disagree": 0}, "on_each_pair's_order": {"agree": 1, "disagree": 0}, "mean_difference": 0.18, "mean_absolute_difference_as_percent_of_the_mean_size": 9.1, "mean_absolute_difference_in_changes_between_members_as_percent_of_their_mean_size": 140.0}, "ωB97M-V against r²SCAN+rVV10": {"on_each_member's_sign": {"agree": 2, "disagree": 0}, "on_each_pair's_order": {"agree": 1, "disagree": 0}, "mean_difference": -0.315, "mean_absolute_difference_as_percent_of_the_mean_size": 15.9, "mean_absolute_difference_in_changes_between_members_as_percent_of_their_mean_size": 90.0}, "RPBE against r²SCAN+rVV10": {"on_each_member's_sign": {"agree": 2, "disagree": 0}, "on_each_pair's_order": {"agree": 1, "disagree": 0}, "mean_difference": 0.38, "mean_absolute_difference_as_percent_of_the_mean_size": 19.2, "mean_absolute_difference_in_changes_between_members_as_percent_of_their_mean_size": 20.0}}}]}